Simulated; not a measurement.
{"title": "Ordered monolayers of R–NH₂ (R = octyl) on bare tetragonal SrTiO₃(001), TiO₂-ended", "method": "Plane-wave PAW DFT in VASP 6.6.1, at 0 K with no vibrations. rev-vdW-DF2 relaxed the structures, and r²SCAN+rVV10, optB88-vdW and BEEF-vdW are single points on those. The three vdW-DFs use VASP's recommended PAW datasets at 500 eV, and r²SCAN+rVV10 harder ones at 600 eV. The single points have real-space projectors, a dipole correction and on a metal a finer mesh of k-points than the relaxations. Smearing is Gaussian, of 0.15 eV on a metal and otherwise 0.03, and energies are extrapolated to none. At each density, rigid molecules with extended chains were packed from random starts, the learned potential PET-MAD-S with D3 relaxed and varied the best of those, and DFT relaxed the lowest few. The free molecule is the lowest of up to four conformers, with its chain extended. A second search on the potential began from the lowest arrangements of the heads and their protons that it had found with ethyl tails.", "known_errors": "This kind of calculation missed our marks against measured monolayers, each of which was compared at its measured density, or else at the one with the lowest energy per molecule. For 33 layers the change of work function was off by 0.5 to 0.6 eV (69 to 87%, by the functional), mostly too negative, which is about as poor as guessing one value. Only 8 of those were measured from a clean face, and there rev-vdW-DF2 was off by 0.4 eV (56%). The tilts of 22 were off by 23° (109%), mostly too large. The thicknesses of 13 were off by 18%, and the densities of 18 by 19%, both mostly too small. The energies are unchecked. A second, harder search of 55 random layers found a packing over 0.1 eV lower for 3 of them, by up to 0.3 eV (16%). It moved their changes of work function, which depend strongly on the packing, by about 0.14 eV (12%) on average, and by up to 1.6 eV. Finer k-points moved 16 layers' energies by at most 0.02 eV (0.3% on average). The layer is a perfect crystal with at most three molecules in its cell, on a flat face. So small a cell can space the heads unevenly, which overstates a layer's crowding. A real layer has disordered chains, domains and pinholes, and may rebuild the face, as thiolates do on Cu, Ag and Au by binding adatoms. The search started from the stated form of the head, with acidic protons free to move, so another form may be lower. No barrier to forming the layer, or to its falling apart, was calculated. The energies leave out the entropy that a gas loses on binding, and any solvent, so they don't by themselves say which density forms. ", "face": {"name": "bare tetragonal SrTiO₃(001), TiO₂-ended", "made": "The slab was cut from the bulk crystal, with 5 planes, of which the lowest 2 are held. Its back is bare and relaxed. It keeps the lattice constants of r²SCAN+rVV10, and was relaxed again in each layer's own cell.", "caveat": "This slab is the plain cut of the crystal's low-temperature form, and leaves out any reconstruction of the real face."}, "molecule": {"formula": "C₈H₁₉N", "smiles": "NCCCCCCCC", "R": "octyl"}, "equation": "R–NH₂ → RNH₂*", "notation": "* marks what is on the face, and a negative energy is downhill from the clean face and the gas. A tilt is from the face's normal, and the thickness runs from the clean face's highest atom to each molecule's highest, both other than H, and is averaged over the cell's molecules. The change of work function is that of the vacuum level over the face, against that under the slab. It leaves out band bending.", "layers": [{"molecules_per_nm²": 4.95, "area_per_molecule_Å²": 20.2, "molecules_in_the_cell": 3, "k_points": "3×2", "energy_of_the_equation_per_molecule_eV": {"rev-vdW-DF2": -1.62, "r²SCAN+rVV10": -1.74, "optB88-vdW": -1.97, "BEEF-vdW": -1.24}, "energy_per_area_in_rev-vdW-DF2_eV_per_nm²": -8.0, "change_of_work_function_eV": {"rev-vdW-DF2": -2.88, "r²SCAN+rVV10": -2.88, "optB88-vdW": -2.89, "BEEF-vdW": -2.87}, "tilt_of_each_tail_degrees": [28, 29, 30], "thickness_Å": 10.9, "gauche_bonds_within_the_cell's_tails": 0, "each_molecule's_bonds_to_the_face_Å": ["N–Ti 2.28", "N–Ti 2.26", "N–Ti 2.33"], "packings_relaxed_with_the_potential": 236, "DFT's_other_packings_above_it_eV_per_molecule": [0.02, 0.16]}, {"molecules_per_nm²": 3.3, "area_per_molecule_Å²": 30.3, "molecules_in_the_cell": 1, "k_points": "3×3", "energy_of_the_equation_per_molecule_eV": {"rev-vdW-DF2": -1.75, "r²SCAN+rVV10": -1.86, "optB88-vdW": -2.08, "BEEF-vdW": -1.43}, "energy_per_area_in_rev-vdW-DF2_eV_per_nm²": -5.8, "change_of_work_function_eV": {"rev-vdW-DF2": -2.14, "r²SCAN+rVV10": -2.14, "optB88-vdW": -2.15, "BEEF-vdW": -2.15}, "tilt_of_each_tail_degrees": [55], "thickness_Å": 7.9, "gauche_bonds_within_the_cell's_tails": 0, "each_molecule's_bonds_to_the_face_Å": ["N–Ti 2.25"], "packings_relaxed_with_the_potential": 229, "DFT's_other_packings_above_it_eV_per_molecule": [0.0, 0.01]}], "between_the_densities": {"molecules_per_nm²_with_the_lowest_energy_per_molecule": {"rev-vdW-DF2": 3.3, "r²SCAN+rVV10": 3.3, "optB88-vdW": 3.3, "BEEF-vdW": 3.3}, "one_density_is_within_0.05_eV_of_the_lowest_in_every_method": true, "energy_of_each_added_molecule_eV": {"from 3.30 to 4.95 per nm²": {"rev-vdW-DF2": -1.4, "r²SCAN+rVV10": -1.5, "optB88-vdW": -1.7, "BEEF-vdW": -0.9}}, "note": "An added molecule's energy is a small difference between two layers, which magnifies their errors several times."}, "structure_of_one_layer": {"molecules_per_nm²": 4.95, "cell_Å": [[5.502, 0.0, 0.0], [0.0, 11.005, 0.0], [0.0, 0.0, 42.0]], "atoms_Å": ["Ti 2.75 2.67 1.09 held", "Ti 5.50 10.92 1.09 held", "O 1.37 1.44 1.02 held", "O 4.13 4.18 1.00 held", "O 4.11 1.43 1.01 held", "O 1.38 4.19 1.01 held", "Sr 5.50 2.71 2.84 held", "Sr 2.74 10.96 2.84 held", "O 2.76 2.79 2.94 held", "O 5.49 0.02 2.94 held", "Ti 5.49 10.96 4.88", "Ti 2.75 2.70 4.94", "O 3.97 4.31 4.95", "O 1.53 1.24 4.88", "O 1.22 4.00 4.91", "O 4.28 1.55 4.93", "Sr 2.76 11.04 6.93", "Sr 5.49 2.79 6.98", "O 0.04 -0.02 6.86", "O 2.73 2.72 6.88", "Ti 2.72 2.82 8.82", "Ti 5.51 11.07 8.69", "O 1.37 1.34 8.81", "O 4.12 4.06 8.81", "O 4.14 1.30 8.84", "O 1.39 4.08 8.88", "Ti 2.75 8.17 1.09 held", "Ti 5.50 5.42 1.09 held", "O 1.37 6.94 1.02 held", "O 4.13 9.68 1.00 held", "O 4.11 6.93 1.01 held", "O 1.38 9.69 1.01 held", "Sr 5.50 8.21 2.84 held", "Sr 2.74 5.46 2.84 held", "O 2.76 8.29 2.94 held", "O 5.49 5.52 2.94 held", "Ti 5.49 5.45 4.93", "Ti 2.74 8.20 4.93", "O 3.97 9.80 4.94", "O 1.52 6.75 4.89", "O 1.22 9.50 4.89", "O 4.28 7.06 4.95", "Sr 2.74 5.51 7.00", "Sr 5.49 8.26 6.94", "O 0.05 5.51 6.90", "O 2.67 8.26 6.90", "Ti 2.74 8.38 8.82", "Ti 5.49 5.63 8.81", "O 1.35 6.86 8.95", "O 4.14 9.59 8.79", "O 4.10 6.83 8.82", "O 1.37 9.62 8.96", "N 5.37 4.99 11.00", "C 6.48 5.27 11.91", "C 6.44 4.50 13.23", "C 7.68 4.76 14.09", "C 7.63 4.14 15.48", "C 8.89 4.40 16.30", "C 8.83 3.85 17.72", "C 10.10 4.11 18.52", "C 10.02 3.57 19.95", "H 5.37 4.02 10.67", "H 4.46 5.20 11.40", "H 6.50 6.35 12.11", "H 7.40 5.04 11.34", "H 5.54 4.80 13.80", "H 6.33 3.42 13.04", "H 7.83 5.85 14.19", "H 8.58 4.39 13.56", "H 6.75 4.54 16.02", "H 7.46 3.05 15.39", "H 9.76 3.96 15.77", "H 9.08 5.49 16.33", "H 8.63 2.76 17.69", "H 7.96 4.30 18.25", "H 10.31 5.19 18.54", "H 10.96 3.64 18.00", "H 9.81 2.49 19.96", "H 9.22 4.07 20.52", "H 10.97 3.73 20.50", "N 2.96 8.15 11.06", "C 4.25 8.47 11.69", "C 4.33 8.01 13.15", "C 5.61 8.38 13.89", "C 5.63 7.84 15.32", "C 6.92 8.13 16.09", "C 6.90 7.58 17.52", "C 8.19 7.83 18.30", "C 8.15 7.30 19.73", "H 2.76 7.15 11.09", "H 2.18 8.65 11.50", "H 4.40 9.56 11.61", "H 5.04 8.01 11.06", "H 3.46 8.44 13.70", "H 4.19 6.91 13.19", "H 5.73 9.48 13.91", "H 6.49 8.00 13.34", "H 4.77 8.25 15.87", "H 5.47 6.74 15.29", "H 7.78 7.70 15.55", "H 7.09 9.22 16.12", "H 6.70 6.49 17.49", "H 6.04 8.02 18.07", "H 8.40 8.92 18.31", "H 9.03 7.37 17.75", "H 7.94 6.22 19.74", "H 7.35 7.80 20.31", "H 9.10 7.47 20.25", "N 2.96 2.36 11.09", "C 2.41 1.07 11.54", "C 2.52 0.80 13.05", "C 3.90 0.97 13.69", "C 3.89 0.51 15.15", "C 5.18 0.77 15.92", "C 5.13 0.25 17.36", "C 6.42 0.50 18.15", "C 6.37 -0.04 19.58", "H 2.68 3.12 11.72", "H 3.98 2.32 11.07", "H 2.92 0.30 10.93", "H 1.35 1.03 11.24", "H 1.80 1.44 13.59", "H 2.17 -0.24 13.22", "H 4.21 2.03 13.64", "H 4.66 0.41 13.12", "H 3.05 1.01 15.68", "H 3.66 -0.57 15.18", "H 6.03 0.30 15.40", "H 5.39 1.86 15.93", "H 4.92 -0.84 17.35", "H 4.28 0.72 17.89", "H 6.63 1.58 18.17", "H 7.27 0.04 17.61", "H 6.16 -1.13 19.58", "H 5.57 0.45 20.16", "H 7.32 0.12 20.11"]}, "run_times": ["rev-vdW-DF2 relaxation of a molecule in VASP, with the learned potential PET-MAD-S choosing the steps, 2 runs (28 atoms): 209 to 240 s each on 32 vCPUs (AMD EPYC, Intel Xeon).", "single points of a molecule in VASP, in rev-vdW-DF2, optB88-vdW, BEEF-vdW (28 atoms): 288 s on 32 vCPUs (AMD EPYC).", "single points of a molecule in VASP, in r²SCAN+rVV10 (28 atoms): 267 s on 32 vCPUs (AMD EPYC).", "search over packings with the learned potential PET-MAD-S and D3, 6 runs (82 to 136 atoms): 345 to 797 s each on 32 vCPUs (AMD EPYC, Intel Xeon).", "rev-vdW-DF2 relaxation in VASP, with the learned potential PET-MAD-S choosing the steps, 9 runs (52 to 136 atoms): 249 to 1,175 s each on 32 vCPUs (AMD EPYC, Intel Xeon).", "single points in VASP, in rev-vdW-DF2, optB88-vdW, BEEF-vdW, 3 runs (52 to 136 atoms): 254 to 1,076 s each on 32 vCPUs (AMD EPYC, Intel Xeon).", "single points in VASP, in r²SCAN+rVV10, 4 runs (26 to 136 atoms): 439 to 1,868 s each on 32 vCPUs (AMD EPYC, Intel Xeon).", "single points in VASP, in rev-vdW-DF2, with spin, 2 runs (54 to 136 atoms): 291 to 560 s each on 32 vCPUs (AMD EPYC, Intel Xeon).", "search over packings with the learned potential PET-MAD-S and D3, 6 runs (36 to 54 atoms): 133 to 373 s each on 16 vCPUs (AMD EPYC, Intel Xeon).", "rev-vdW-DF2 relaxation in VASP, with the learned potential PET-MAD-S choosing the steps, 2 runs (26 atoms): 389 to 516 s each on 16 vCPUs (AMD EPYC).", "single points in VASP, in rev-vdW-DF2, optB88-vdW, BEEF-vdW (26 atoms): 370 s on 16 vCPUs (AMD EPYC)."]}